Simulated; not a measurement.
{"series": "Ordered monolayers: R = 1H,1H,2H,2H-perfluorodecyl; bare β-Mo₂N(001), with an N-rich top layer; 3.69 molecules per nm²", "what_changes": "the head", "about": "These values are gathered from the members' own records, and the series may have further members that aren't given here. A pair of members is compared in the methods that have both. The methods disagree on it if two put it in opposite orders, each by more than any stated margin, and it's otherwise too close to tell if one is within that margin. Signs are counted likewise. A percentage is null where the mean size is within the margin. Agreement between methods doesn't show that they're right.", "quantities": [{"quantity": "the energy of the equation, per molecule, in eV", "methods_and_checks": ["Plane-wave PAW DFT in VASP 6.6.1, at 0 K with no vibrations. rev-vdW-DF2 relaxed the structures, and r²SCAN+rVV10, optB88-vdW and BEEF-vdW are single points on those. These calculations missed our marks against measured monolayers, as their changes of work function are off by 69 to 87%, mostly too negative, and their energies are unchecked. A second, harder search of 55 random layers found a packing over 0.1 eV lower for 3 of them, by up to 0.3 eV (16%). It moved their changes of work function, which depend strongly on the packing, by about 0.14 eV (12%) on average, and by up to 1.6 eV."], "members": [{"member": "R–COOH → RCOO* + ½ H₂", "rev-vdW-DF2": -2.77, "r²SCAN+rVV10": -3.22, "optB88-vdW": -3.39, "BEEF-vdW": -2.65}, {"member": "R–NH₂ → RNH₂*", "rev-vdW-DF2": -1.77, "r²SCAN+rVV10": -2.15, "optB88-vdW": -2.3, "BEEF-vdW": -1.57}, {"member": "R–PO(OH)₂ → RPO₃H* + ½ H₂", "rev-vdW-DF2": -3.37, "r²SCAN+rVV10": -3.82, "optB88-vdW": -3.95, "BEEF-vdW": -3.07}, {"member": "R–SH → RS* + ½ H₂", "rev-vdW-DF2": -2.15, "r²SCAN+rVV10": -2.46, "optB88-vdW": -2.65, "BEEF-vdW": -2.0}], "agreement": {"margin": 0.1, "all methods": {"on_each_member's_sign": {"agree": 4, "disagree": 0}, "on_each_pair's_order": {"agree": 6, "disagree": 0}}, "r²SCAN+rVV10 against rev-vdW-DF2": {"on_each_member's_sign": {"agree": 4, "disagree": 0}, "on_each_pair's_order": {"agree": 6, "disagree": 0}, "mean_difference": -0.397, "mean_absolute_difference_as_percent_of_the_mean_size": 15.8, "mean_absolute_difference_in_changes_between_members_as_percent_of_their_mean_size": 9.0}, "optB88-vdW against rev-vdW-DF2": {"on_each_member's_sign": {"agree": 4, "disagree": 0}, "on_each_pair's_order": {"agree": 6, "disagree": 0}, "mean_difference": -0.557, "mean_absolute_difference_as_percent_of_the_mean_size": 22.2, "mean_absolute_difference_in_changes_between_members_as_percent_of_their_mean_size": 7.6}, "BEEF-vdW against rev-vdW-DF2": {"on_each_member's_sign": {"agree": 4, "disagree": 0}, "on_each_pair's_order": {"agree": 6, "disagree": 0}, "mean_difference": 0.193, "mean_absolute_difference_as_percent_of_the_mean_size": 7.7, "mean_absolute_difference_in_changes_between_members_as_percent_of_their_mean_size": 10.9}}}, {"quantity": "the change of work function, in eV", "methods_and_checks": ["Plane-wave PAW DFT in VASP 6.6.1, at 0 K with no vibrations. rev-vdW-DF2 relaxed the structures, and r²SCAN+rVV10, optB88-vdW and BEEF-vdW are single points on those. These calculations missed our marks against measured monolayers, as their changes of work function are off by 69 to 87%, mostly too negative, and their energies are unchecked. A second, harder search of 55 random layers found a packing over 0.1 eV lower for 3 of them, by up to 0.3 eV (16%). It moved their changes of work function, which depend strongly on the packing, by about 0.14 eV (12%) on average, and by up to 1.6 eV."], "members": [{"member": "R–COOH → RCOO* + ½ H₂", "rev-vdW-DF2": 0.91, "r²SCAN+rVV10": 1.1, "optB88-vdW": 0.97, "BEEF-vdW": 1.1}, {"member": "R–NH₂ → RNH₂*", "rev-vdW-DF2": -0.92, "r²SCAN+rVV10": -0.87, "optB88-vdW": -0.9, "BEEF-vdW": -0.84}, {"member": "R–PO(OH)₂ → RPO₃H* + ½ H₂", "r²SCAN+rVV10": 1.57, "optB88-vdW": 1.4, "BEEF-vdW": 1.54}, {"member": "R–SH → RS* + ½ H₂"}]}]}